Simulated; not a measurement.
{"material": "Pm-3m TiRu(110) on R-3 ZnPdF₆(01-12)", "family": "metals on semiconductors and insulators", "design": {"substrate": "ZnPdF6", "film": "TiRu", "fit": 1}, "method": "One abrupt interface between two stoichiometric slabs in vacuum, at 0 K, with the film strained to the substrate. Indices are on the axes of each space group's standard setting. Each crystal was relaxed beforehand in r²SCAN+rVV10 in VASP. The learned potential PET-MAD ranked its faces and endings, and with D3 chose the arrangement, and but for magnetic metals and some other magnets set the film's thinning and inner displacements and each slab's far face, which DFT holds as they are. r²SCAN+rVV10 in our DFT code (PAW, 480 eV, dipole correction) relaxed up to 6 Å on each side of the interface, and the same atoms of each slab alone, for up to three pairs of endings. The values are those of the pair with the highest work of separation less the cost of its two cuts, which is the potential's less what the bare slabs gain in DFT. Band edges are those of the unstrained bulk crystals in HSE06, plus any spin–orbit shift from r²SCAN in VASP, lined up by the atoms' potentials in each slab's middle, and followed to the interface along any field there.", "check_against_measurements": {"summary": "The barriers were compared with published measurements on 249 pairs, whatever face was measured and with a pair's two barriers related by its measured gap, and were 0.45 eV off for electrons and 0.53 for holes (root mean square), with the largest misses on wide gaps. Their differences between two substrates under one metal beat predicting none, though for electrons only narrowly without the gaps of over 5 eV, but those between two metals on one substrate didn't: they were 0.44 eV off against 0.38, though 70% of those measured at 0.2 eV or more had the right sign. The works were compared with those of 62 pairs, mostly from liquid drops on ceramics or glass and then raised by 28% (the median by which the solid metals' calculated surface energies exceed their liquids' measured surface tensions), and were 0.76 J/m² too high on average, most of all on nitrides, SiC and diamond, and their differences were worse than predicting none (1.04 against 0.54 J/m²). The dipole is unchecked. Where two metals' barriers were calculated to differ by 0.65 eV or more, the measured difference was typically a third of that, so a ranking of metals is the calculation's, and may not hold in real contacts. The 25 electron barriers that were calculated at 0.6 eV or less, with 1.5 eV or more for holes, were 0.5 eV too low on average. About a fifth of the library was added after this comparison: most of its magnets, ordered alloys and semimetals, every crystal of over 24 atoms, and those with Pr, Nd or a noble gas. Eleven electron barriers with those metals, seven of them Cr's, were then 0.77 eV off, or 0.43 without Cr on BN, which was 2.2 eV too low. Three more were stopped unfinished.", "properties": {"electron barrier": {"bar": "missed, with an error in a change of substrate of 0.63 eV, against a bar of 0.40 and 1.31 for predicting no change", "least_change_taken_as_resolved": "0.65 eV"}, "hole barrier": {"bar": "missed, with an error in a change of substrate of 0.80 eV, against a bar of 0.40 and 1.71 for predicting no change", "least_change_taken_as_resolved": "0.8 eV"}}, "failed": {"a barrier's change between two metals on one substrate": "an error of 0.44 eV, against a bar of 0.40 and 0.38 for predicting no change", "work of separation": "an error in a change of 1.04 J/m², against a bar of 0.45 and 0.54 for predicting no change"}}, "known_limit": "Against measurements of liquid metals on crystals with a gap, this method's works of separation did worse than predicting no change. They are those of ideal, clean faces, and can be many times the measured ones, above all on diamond, SiC and nitrides. Our DFT code often warns that a k-mesh, which is shifted off Γ, lacks the crystal's symmetry. For 107 bulk crystals with that warning, the HSE06 gaps were within 0.1 eV of VASP's. Its effect on the slabs is untested.", "warnings": ["Nothing tests how far the two crystals would react in time, or whether this interface could be grown. Other faces, endings or oxygen contents can give very different values."], "caution": "Some of these results are doubtful; see the notes after them.", "substrate": {"formula": "ZnPdF6", "space_group": "R-3", "lattice_lengths_A": [4.864, 4.864, 13.649], "face": "(01-12)", "cells_in_the_ending": 1, "outer_planes_before_relaxing": "F, F₂ at 1.2 Å, ZnPd at 1.7 Å, F₂ at 2.3 Å (the cut goes through a plane of F₂, and leaves it partly filled, with F)", "on_the_relaxed_bare_face": "each element's outermost atom lies at a depth of 0.0 Å for F, 1.7 Å for Pd and 1.9 Å for Zn", "hse06_gap_eV": 3.9, "r2scan_rvv10_gap_without_spin_orbit_coupling_eV": 2.19, "spin_orbit_coupling_included": true, "bare_ionisation_energy_eV": 11.01, "bare_electron_affinity_eV": 7.11}, "film": {"formula": "TiRu", "space_group": "Pm-3m", "lattice_lengths_A": [3.064, 3.064, 3.064], "face": "(110)", "cells_in_the_ending": 1, "outer_planes_before_relaxing": "TiRu, TiRu at 2.2 Å", "on_the_relaxed_bare_face": "each element's outermost atom lies at a depth of 0.0 Å for Ti and 0.2 Å for Ru", "note": "The lattice lengths are the unstrained crystal's, and the bare levels the strained film's.", "bare_work_function_eV": 4.66}, "fit": "6 cells of TiRu(110) on 3 of ZnPdF₆(01-12), with [1-11] along [01-1-1], in 78.0 Å² and 216 atoms; the film is strained by +0.8% and −2.8% in the plane and +0.7% along its normal", "values": {"electron_barrier_eV": 0.77, "hole_barrier_eV": 3.14, "work_of_separation_J_per_m2": 4.8, "shortest_distance_across_A": 1.96, "interface_dipole_eV": -3.21}, "standard_errors": {}, "definitions": {"electron_barrier_eV": "The substrate's conduction edge less the Fermi level.", "hole_barrier_eV": "The Fermi level less the substrate's valence edge.", "work_of_separation_J_per_m2": "The energy to part the interface into two relaxed slabs, with the film still strained.", "shortest_distance_across_A": "The shortest distance between an atom of the substrate and one of the film.", "interface_dipole_eV": "How far joining raises the film's levels against the substrate's, from where a common vacuum level puts them."}, "search": ["the learned potential PET-MAD, with D3's dispersion, relaxed 32 placings, and has a work of separation of 5.29 J/m² for this one", "ZnPdF₆ ends, before relaxing and in one cell of its face, in F, F₂ at 1.2 Å, ZnPd at 1.7 Å, F₂ at 2.3 Å (the cut goes through a plane of F₂, and leaves it partly filled, with F)", "TiRu ends, before relaxing and in one cell of its face, in TiRu, TiRu at 2.2 Å"], "other_endings": [], "bonding": "shortest distance across 1.96 Å (Ti–F, the film's atom first); contacts within 1.17 times their covalent radii and 0.7 Å of both atoms' shortest: Ti–F 20.5 per nm² at 1.96–2.09 Å, Ru–F 10.3 per nm² at 2.05–2.34 Å, Ru–Pd 1.3 per nm² at 2.58 Å", "structure": {"cell_A": [[0.0, 5.347, 0.0], [-14.593, 0.0, 0.0], [0.0, 0.0, 48.0]], "symbols": "F F F Zn Pd F F F F F F Zn Pd F F F F F F Zn Pd F F F F F F Zn Pd F F F F F F Zn Pd F F F F F F Zn Pd F F F F F F Zn Pd F F F F F F Zn Pd F F F F F F Zn Pd F F F F F F Zn Pd F F F F F F Zn Pd F F F F F F Zn Pd F F F F F F Zn Pd F F F F F F Zn Pd F F F F F F Zn Pd F F F F F F Zn Pd F F F F F F Zn Pd F F F F F F Zn Pd F F F Ti Ru Ti Ru Ti Ru Ti Ru Ti Ru Ti Ru Ti Ru Ti Ru Ti Ru Ti Ru Ti Ru Ti Ru Ti Ru Ti Ru Ti Ru Ti Ru Ti Ru Ti Ru Ti Ru Ti Ru Ti Ru Ti Ru Ti Ru Ti Ru Ti Ru Ti Ru Ti Ru Ti Ru Ti Ru Ti Ru Ti Ru Ti Ru Ti Ru Ti Ru Ti Ru Ti Ru", "substrate_atoms": 144, "positions_from_the_learned_potential_A": [[-9.03, 2.52, 7.15], [-6.42, 3.33, 8.31], [-5.75, 0.67, 8.3], [-7.23, 4.96, 9.05], [-9.74, 2.31, 8.86], [-8.9, 3.96, 9.39], [-8.2, 1.28, 9.38], [-5.62, 2.07, 10.67], [-6.48, 4.76, 10.84], [-8.84, 0.15, 11.96], [-8.1, 2.87, 11.98], [-9.74, 1.85, 12.52], [-7.29, 4.52, 12.56], [-6.5, 0.83, 13.11], [-5.73, 3.56, 13.13], [-8.06, 4.28, 14.3], [-8.96, 1.62, 14.39], [-6.43, 2.34, 15.57], [-5.66, 5.07, 15.58], [-7.3, 4.05, 16.14], [-9.73, 1.38, 16.14], [-8.93, 3.04, 16.7], [-8.17, 0.42, 16.71], [-5.63, 1.15, 17.89], [-6.53, 3.83, 17.98], [-8.86, 4.55, 19.15], [-8.09, 1.94, 19.17], [-9.73, 0.92, 19.72], [-7.3, 3.59, 19.72], [-6.5, 5.25, 20.28], [-5.73, 2.63, 20.3], [-8.06, 3.36, 21.47], [-8.96, 0.7, 21.56], [-6.43, 1.42, 22.74], [-5.66, 4.15, 22.75], [-7.35, 3.12, 23.27], [-9.73, 0.45, 23.29], [-8.88, 2.03, 24.07], [-8.19, 4.83, 24.14], [-5.48, 0.1, 25.13], [-6.6, 2.98, 25.2], [-9.03, 3.96, 27.52], [-7.24, 0.88, 27.05], [-8.92, 0.31, 26.2], [-6.97, 3.56, 27.58], [-5.03, 4.04, 28.16], [-5.14, 1.46, 28.5], [-8.86, 0.75, 28.68], [-4.17, 2.52, 7.15], [-1.56, 3.33, 8.31], [-0.88, 0.67, 8.3], [-2.36, 4.96, 9.05], [-4.88, 2.31, 8.86], [-4.03, 3.96, 9.39], [-3.33, 1.28, 9.38], [-0.75, 2.07, 10.67], [-1.61, 4.76, 10.84], [-3.97, 0.15, 11.96], [-3.23, 2.87, 11.98], [-4.88, 1.85, 12.52], [-2.43, 4.52, 12.56], [-1.64, 0.83, 13.11], [-0.87, 3.56, 13.13], [-3.2, 4.28, 14.3], [-4.1, 1.62, 14.39], [-1.56, 2.34, 15.57], [-0.8, 5.07, 15.58], [-2.43, 4.05, 16.14], [-4.86, 1.38, 16.14], [-4.07, 3.04, 16.7], [-3.3, 0.42, 16.71], [-0.77, 1.15, 17.89], [-1.66, 3.83, 17.98], [-4.0, 4.55, 19.15], [-3.23, 1.94, 19.17], [-4.86, 0.92, 19.72], [-2.43, 3.59, 19.72], [-1.64, 5.25, 20.28], [-0.87, 2.63, 20.3], [-3.2, 3.36, 21.47], [-4.1, 0.7, 21.56], [-1.56, 1.42, 22.74], [-0.8, 4.15, 22.75], [-2.34, 3.12, 23.16], [-4.86, 0.47, 23.29], [-4.07, 2.2, 23.87], [-3.37, 4.71, 24.04], [-0.8, 0.25, 25.5], [-1.75, 2.9, 25.07], [-3.95, 2.48, 26.51], [-2.9, 5.35, 27.54], [-4.76, 3.6, 25.23], [-2.34, 1.39, 26.17], [-0.64, 4.08, 28.14], [-0.98, 1.07, 28.58], [-2.9, 3.11, 28.64], [-13.89, 2.52, 7.15], [-11.29, 3.33, 8.31], [-10.61, 0.67, 8.3], [-12.09, 4.96, 9.05], [-0.01, 2.31, 8.86], [-13.76, 3.96, 9.39], [-13.06, 1.28, 9.38], [-10.48, 2.07, 10.67], [-11.34, 4.76, 10.84], [-13.7, 0.15, 11.96], [-12.96, 2.87, 11.98], [-0.01, 1.85, 12.52], [-12.16, 4.52, 12.56], [-11.37, 0.83, 13.11], [-10.6, 3.56, 13.13], [-12.93, 4.28, 14.3], [-13.83, 1.62, 14.39], [-11.29, 2.34, 15.57], [-10.52, 5.07, 15.58], [-12.16, 4.05, 16.14], [0.0, 1.38, 16.14], [-13.8, 3.04, 16.7], [-13.03, 0.42, 16.71], [-10.5, 1.15, 17.89], [-11.39, 3.83, 17.98], [-13.72, 4.55, 19.15], [-12.96, 1.94, 19.17], [0.0, 0.92, 19.72], [-12.16, 3.59, 19.72], [-11.37, 5.25, 20.28], [-10.6, 2.63, 20.3], [-12.93, 3.36, 21.47], [-13.83, 0.7, 21.56], [-11.29, 1.42, 22.74], [-10.52, 4.15, 22.75], [-12.16, 3.15, 23.27], [-0.02, 0.45, 23.36], [-13.73, 2.1, 23.86], [-13.21, 4.73, 24.32], [-10.45, 0.07, 25.03], [-11.52, 3.06, 25.26], [-14.05, 2.47, 26.28], [-13.13, 0.18, 27.49], [-14.12, 4.34, 26.23], [-12.23, 1.7, 26.45], [-11.19, 4.19, 28.65], [-10.4, 1.29, 27.08], [-13.34, 2.47, 28.74], [-8.22, 2.84, 40.85], [-5.79, 1.95, 40.67], [-7.0, 1.06, 38.7], [-7.0, 3.73, 38.63], [-8.21, 2.84, 36.48], [-5.78, 1.95, 36.45], [-6.99, 1.05, 34.29], [-6.99, 3.72, 34.32], [-8.19, 2.81, 32.13], [-5.78, 1.95, 32.1], [-6.99, 1.2, 29.07], [-7.06, 3.7, 30.14], [-5.79, 4.62, 40.85], [-3.35, 3.73, 40.67], [-4.57, 2.84, 38.7], [-4.57, 0.17, 38.63], [-5.78, 4.62, 36.48], [-3.35, 3.73, 36.45], [-4.56, 2.84, 34.25], [-4.57, 0.16, 34.3], [-5.81, 4.66, 32.09], [-3.37, 3.73, 32.07], [-4.56, 2.97, 29.81], [-4.6, 0.15, 30.1], [-0.92, 2.84, 40.85], [-13.08, 1.95, 40.67], [-14.3, 1.06, 38.7], [-14.29, 3.73, 38.63], [-0.91, 2.84, 36.48], [-13.08, 1.95, 36.45], [-14.32, 1.06, 34.29], [-14.3, 3.73, 34.33], [-0.94, 2.88, 32.12], [-13.07, 1.97, 32.14], [-14.12, 0.99, 29.93], [-14.32, 3.76, 30.14], [-3.36, 1.06, 40.85], [-0.92, 0.16, 40.67], [-2.14, 4.62, 38.7], [-2.13, 1.95, 38.63], [-3.35, 1.06, 36.48], [-0.92, 0.17, 36.45], [-2.14, 4.63, 34.28], [-2.14, 1.95, 34.31], [-3.35, 1.02, 32.06], [-0.91, 0.18, 32.09], [-2.1, 4.83, 29.26], [-2.1, 1.97, 30.18], [-13.08, 4.62, 40.85], [-10.65, 3.73, 40.67], [-11.86, 2.84, 38.7], [-11.86, 0.17, 38.63], [-13.08, 4.62, 36.48], [-10.65, 3.73, 36.45], [-11.86, 2.84, 34.32], [-11.86, 0.17, 34.33], [-13.08, 4.62, 32.16], [-10.63, 3.71, 32.15], [-11.75, 2.77, 29.95], [-11.87, 0.19, 30.21], [-10.65, 1.06, 40.85], [-8.22, 0.16, 40.67], [-9.43, 4.62, 38.7], [-9.43, 1.95, 38.63], [-10.64, 1.06, 36.48], [-8.21, 0.17, 36.45], [-9.41, 4.61, 34.3], [-9.42, 1.94, 34.34], [-10.62, 1.02, 32.19], [-8.21, 0.14, 32.15], [-9.33, 4.39, 29.63], [-9.5, 1.96, 30.22]], "relaxed_positions_A": [[-9.03, 2.52, 7.15], [-6.42, 3.33, 8.31], [-5.75, 0.67, 8.3], [-7.23, 4.96, 9.05], [-9.74, 2.31, 8.86], [-8.9, 3.96, 9.39], [-8.2, 1.28, 9.38], [-5.62, 2.07, 10.67], [-6.48, 4.76, 10.84], [-8.84, 0.15, 11.96], [-8.1, 2.87, 11.98], [-9.74, 1.85, 12.52], [-7.29, 4.52, 12.56], [-6.5, 0.83, 13.11], [-5.73, 3.56, 13.13], [-8.06, 4.28, 14.3], [-8.96, 1.62, 14.39], [-6.43, 2.34, 15.57], [-5.66, 5.07, 15.58], [-7.3, 4.05, 16.14], [-9.73, 1.38, 16.14], [-8.93, 3.04, 16.7], [-8.17, 0.42, 16.71], [-5.63, 1.15, 17.89], [-6.53, 3.83, 17.98], [-8.86, 4.55, 19.15], [-8.09, 1.94, 19.17], [-9.73, 0.92, 19.72], [-7.3, 3.59, 19.72], [-6.5, 5.25, 20.28], [-5.73, 2.63, 20.3], [-8.06, 3.36, 21.47], [-8.96, 0.7, 21.56], [-6.43, 1.42, 22.74], [-5.66, 4.15, 22.75], [-7.28, 3.11, 23.34], [-9.71, 0.45, 23.29], [-8.84, 2.05, 24.08], [-8.16, 4.83, 24.19], [-5.4, 0.15, 25.15], [-6.49, 3.04, 25.23], [-8.8, 3.95, 27.04], [-7.31, 1.14, 27.08], [-8.9, 0.34, 26.13], [-6.87, 3.85, 27.6], [-4.96, 4.0, 28.25], [-5.15, 1.39, 28.53], [-8.91, 0.55, 28.69], [-4.17, 2.52, 7.15], [-1.56, 3.33, 8.31], [-0.88, 0.67, 8.3], [-2.36, 4.96, 9.05], [-4.88, 2.31, 8.86], [-4.03, 3.96, 9.39], [-3.33, 1.28, 9.38], [-0.75, 2.07, 10.67], [-1.61, 4.76, 10.84], [-3.97, 0.15, 11.96], [-3.23, 2.87, 11.98], [-4.88, 1.85, 12.52], [-2.43, 4.52, 12.56], [-1.64, 0.83, 13.11], [-0.87, 3.56, 13.13], [-3.2, 4.28, 14.3], [-4.1, 1.62, 14.39], [-1.56, 2.34, 15.57], [-0.8, 5.07, 15.58], [-2.43, 4.05, 16.14], [-4.86, 1.38, 16.14], [-4.07, 3.04, 16.7], [-3.3, 0.42, 16.71], [-0.77, 1.15, 17.89], [-1.66, 3.83, 17.98], [-4.0, 4.55, 19.15], [-3.23, 1.94, 19.17], [-4.86, 0.92, 19.72], [-2.43, 3.59, 19.72], [-1.64, 5.25, 20.28], [-0.87, 2.63, 20.3], [-3.2, 3.36, 21.47], [-4.1, 0.7, 21.56], [-1.56, 1.42, 22.74], [-0.8, 4.15, 22.75], [-2.31, 3.11, 23.21], [-4.8, 0.47, 23.32], [-4.0, 2.22, 23.9], [-3.26, 4.66, 24.15], [-0.78, 0.18, 25.63], [-1.66, 2.81, 25.11], [-3.87, 2.48, 26.57], [-2.87, 5.33, 27.63], [-4.66, 3.61, 25.25], [-2.29, 1.36, 26.24], [-0.6, 4.04, 28.18], [-0.92, 1.02, 28.63], [-2.87, 3.09, 28.73], [-13.89, 2.52, 7.15], [-11.29, 3.33, 8.31], [-10.61, 0.67, 8.3], [-12.09, 4.96, 9.05], [-0.01, 2.31, 8.86], [-13.76, 3.96, 9.39], [-13.06, 1.28, 9.38], [-10.48, 2.07, 10.67], [-11.34, 4.76, 10.84], [-13.7, 0.15, 11.96], [-12.96, 2.87, 11.98], [-0.01, 1.85, 12.52], [-12.16, 4.52, 12.56], [-11.37, 0.83, 13.11], [-10.6, 3.56, 13.13], [-12.93, 4.28, 14.3], [-13.83, 1.62, 14.39], [-11.29, 2.34, 15.57], [-10.52, 5.07, 15.58], [-12.16, 4.05, 16.14], [0.0, 1.38, 16.14], [-13.8, 3.04, 16.7], [-13.03, 0.42, 16.71], [-10.5, 1.15, 17.89], [-11.39, 3.83, 17.98], [-13.72, 4.55, 19.15], [-12.96, 1.94, 19.17], [0.0, 0.92, 19.72], [-12.16, 3.59, 19.72], [-11.37, 5.25, 20.28], [-10.6, 2.63, 20.3], [-12.93, 3.36, 21.47], [-13.83, 0.7, 21.56], [-11.29, 1.42, 22.74], [-10.52, 4.15, 22.75], [-12.14, 3.13, 23.31], [-0.02, 0.44, 23.41], [-13.73, 2.1, 23.9], [-13.19, 4.69, 24.37], [-10.51, 0.14, 25.0], [-11.49, 3.05, 25.28], [-14.0, 2.44, 26.34], [-13.03, 0.14, 27.51], [-14.01, 4.31, 26.23], [-12.17, 1.7, 26.48], [-10.96, 4.19, 28.71], [-10.31, 1.37, 27.06], [-13.26, 2.47, 28.76], [-8.16, 2.78, 40.88], [-5.72, 1.88, 40.71], [-6.94, 0.99, 38.73], [-6.94, 3.66, 38.67], [-8.15, 2.77, 36.51], [-5.72, 1.88, 36.48], [-6.92, 0.98, 34.33], [-6.92, 3.65, 34.35], [-8.11, 2.7, 32.17], [-5.71, 1.86, 32.16], [-7.03, 1.03, 29.01], [-6.99, 3.62, 30.16], [-5.73, 4.56, 40.88], [-3.29, 3.66, 40.71], [-4.51, 2.77, 38.73], [-4.51, 0.1, 38.67], [-5.72, 4.56, 36.51], [-3.29, 3.66, 36.48], [-4.5, 2.77, 34.27], [-4.5, 0.09, 34.34], [-5.74, 4.58, 32.11], [-3.31, 3.67, 32.12], [-4.57, 2.83, 29.87], [-4.58, 0.06, 30.08], [-0.86, 2.78, 40.88], [-13.02, 1.88, 40.71], [-14.24, 0.99, 38.73], [-14.23, 3.66, 38.67], [-0.85, 2.77, 36.51], [-13.02, 1.88, 36.48], [-14.26, 1.0, 34.3], [-14.24, 3.67, 34.35], [-0.87, 2.82, 32.11], [-13.01, 1.93, 32.17], [-14.04, 0.96, 29.93], [-14.27, 3.73, 30.11], [-3.3, 0.99, 40.88], [-0.86, 0.1, 40.71], [-2.08, 4.56, 38.73], [-2.07, 1.88, 38.67], [-3.29, 0.99, 36.51], [-0.86, 0.1, 36.48], [-2.08, 4.56, 34.29], [-2.08, 1.89, 34.33], [-3.28, 0.96, 32.07], [-0.85, 0.12, 32.13], [-2.03, 4.78, 29.36], [-2.05, 1.92, 30.2], [-13.02, 4.56, 40.88], [-10.59, 3.66, 40.71], [-11.8, 2.77, 38.73], [-11.8, 0.1, 38.67], [-13.01, 4.56, 36.51], [-10.59, 3.66, 36.48], [-11.81, 2.78, 34.34], [-11.81, 0.11, 34.36], [-13.0, 4.57, 32.16], [-10.56, 3.63, 32.21], [-11.66, 2.74, 29.94], [-11.81, 0.16, 30.23], [-10.59, 0.99, 40.88], [-8.16, 0.1, 40.71], [-9.37, 4.56, 38.73], [-9.37, 1.88, 38.67], [-10.58, 0.99, 36.51], [-8.15, 0.1, 36.48], [-9.35, 4.54, 34.32], [-9.36, 1.88, 34.38], [-10.56, 0.96, 32.21], [-8.14, 0.05, 32.21], [-9.29, 4.41, 29.94], [-9.43, 1.9, 30.22]], "largest_force_eV_per_A": 0.034}, "notes_on_the_results": {"warnings": ["ZnPdF₆'s bare levels, and so the dipole, are those of its partly filled plane, and may be far from a real surface's. So may the line-up, where the crystals hardly bond.", "The joined cell has rearranged, moving an atom of Zn in ZnPdF₆ by 2.4 Å, and another search could end elsewhere.", "The crystals have begun to react or mix, and the values include that. These atoms have lost at least half of their shortest bonds to their own crystal, and are bonded to the other: 7 F of ZnPdF₆ (from Pd to Ti), 1 Pd of ZnPdF₆ (from F to Ru) and 3 F of ZnPdF₆ (from Zn to Ti)."]}, "run_times": ["structure search with the learned potential PET-MAD and D3 (216 atoms): 880 s on 16 vCPUs (AMD EPYC).", "r²SCAN+rVV10 potentials and edges of a bulk crystal in our DFT code (8 atoms): 8 s on 16 vCPUs (AMD EPYC).", "HSE06 band edges of a bulk crystal in our DFT code (8 atoms): 15 s on 16 vCPUs (AMD EPYC).", "r²SCAN+rVV10 relaxation of a slab in our DFT code, 3 runs (72 to 216 atoms): 110 to 2,562 s each on 16 vCPUs (AMD EPYC).", "r²SCAN+rVV10 single point of a slab in our DFT code (216 atoms): 484 s on 60 vCPUs (Intel Xeon).", "r²SCAN+rVV10 single point of a slab in our DFT code, 2 runs (72 to 144 atoms): 45 to 187 s each on 16 vCPUs (AMD EPYC)."]}